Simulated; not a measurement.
{"series": "Thermal ALD on NiSi₂(111) from NiCp2", "what_changes": "the co-reactant", "about": "These values are gathered from the members' own records, and the series may have further members that aren't given here. A pair of members is compared in the methods that have both. The methods disagree on it if two put it in opposite orders, each by more than any stated margin, and it's otherwise too close to tell if one is within that margin. Signs are counted likewise. A percentage is null where the mean size is within the margin. Agreement between methods doesn't show that they're right.", "quantities": [{"quantity": "the lowest temperature at which the film grows, limited or not, in K", "methods_and_checks": ["Our own mean-field simulations of thermal ALD on one face of the film, every 25 °C from 50 to 650 °C, with rate constants from plane-wave DFT: rev-vdW-DF2's structures and vibrations, and each functional's single points. Doses are 10 Pa of the precursor for 2 s and 100 Pa of each co-reactant for 10 s. optB88-vdW is close kin to rev-vdW-DF2, and RPBE has no dispersion, which can give a molecule a false barrier to landing. The model has only the film's own surface and buries free carbon only where a quantity says so, so it can miss the decomposition that ends a real window. It assumes that by-products never return, so that an uphill cycle can run, that a dose of Si or B limits itself, and that just one layer of a compound film can react in a cycle, and mixes freely. It also assumes that H and a co-reactant's own species don't crowd the precursor's, though in DFT's layers they do. Many windows rest on that, so a note gives rev-vdW-DF2's value with shared crowding where it differs. Each cycle has its own list of steps, whose choice can change a carbon-bearing precursor's growth hundreds of times, and decide whether there is any. A full layer can jam, since a step's products need their whole size in it, which can give a false lack of growth. Growth can be very sensitive to those sizes: making one residue 7% smaller cut one cycle's a hundredfold, and giving fragments that differ only in H their own sizes, in place of one, moved some onsets by over 200 K, in several functionals alike. Growth counts as the film's where it's near its composition, the precursor doesn't go on depositing with its residues, and no one foreign solid stays favoured, with over one atom a nm² of its foreign elements on the face, through all the doses (in unlimited growth, the precursor's) of the last cycle, or of most of the last ones where they swing. One usually is after some dose, so a real film may be impure. Growth doesn't count as self-limited where a longer dose of the precursor, or of a co-reactant with Al or Zn, was found to raise the deposit steeply, to several layers. All four functionals put every checked deposition from a halide, a carbonyl or RuO4 too far uphill, by about half of its enthalpy's mean size, so a lack of growth, or etching, may be false even where they agree. This model missed our pass mark against published processes (70% of each outcome right, and temperatures within 50 K, better than guessing their median and 75% in order). So did an earlier version, whose cases guided its changes. It ran at its own doses, on flat faces, and is fitted to no case, but wasn't built blind to any. Growth counted, self-limited or not, at any temperature that the paper tried, unless one foreign solid stayed favoured. The figures are rev-vdW-DF2's. Its new cases are too few for a pass. Of 6 processes that grew the metal, it grew it in 3, but all of those are just old cases with one more dose. In 6 that grew an oxide or a nitride, it grew no metal, but nothing else either. For 7 precursors, its temperatures of decomposition were a mean 219 K from the published ones (42% of the absolute temperature; +162 K with its sign), or 120 K (23%; +40 K) if their carbon can become graphite, against 85 K for guessing their median. Many of the published ones are only upper bounds, and one is disputed. On the old cases, which are no test of the changes, it grew the metal in 19 of the 24 that did (RPBE in 4, and rev-vdW-DF2 in 2 if every adsorbate crowds every other), and wrongly in 3 of the 11 that didn't. It was off by 78 K (16%; +58 K) in 18 lowest reported temperatures of growth, against 47 K for guessing, and by 267 K (50%; +255 K) in 8 of decomposition, or 126 K (24%; +37 K) with graphite, against 86 K. Temperatures outside 50 to 650 °C count as those ends, and without graphite 9 of the 15 precursors didn't decompose below 650 °C. Most of the processes that grew the metal burn the ligands of Ru, Rh or Ir, and none confirms the model's growth from a chloride, or of a silicide or an aluminide. The model also missed our pass mark on published processes for Co, Cu, Ni, Pt, W and four nitrides, with no silicide or aluminide among them. They were listed beforehand, but the model was then changed after runs on closely related cycles, and a few weren't calculated. In rev-vdW-DF2 it grew the metal in 13 of 15 that did (7 if every adsorbate crowds every other, and 4 in RPBE), though two of those were only a Cu precursor's own decomposition. The count stayed at 13 until more of nitrogen's steps were added, which made it 14, but that came after these results had been seen, so the gain is no test. It grew the metal in just 2 of 12 more that had been set aside as poorer tests. It grew a conducting nitride in 2 of 10 that did, and only from 450 °C. Of 28 that gave an oxide, another nitride or nothing, it wrongly grew the conductor in 11 (4 with that crowding), and nothing in 14. With O₂ or O₃ as the only co-reactant, all 12 processes of Co, Cu, Ni and W really gave oxides, but it gave the metal in 7. It was off by a mean 122 K (23% of the absolute temperature; +89 K with its sign) in 11 lowest reported temperatures of growth, most of all on the nitrides, against 79 K for guessing their median. In 11 temperatures of decomposition, many only bounds and none on Cu or Ni, it was off by 264 K (51%; +264 K), or 135 K (26%; +84 K) with graphite, against 66 K. Those figures count as 650 °C the 2 that didn't grow below that, and the 7 that didn't decompose (1 with graphite)."], "members": [{"member": "Si2Cl6 and then H2", "note": "None up to 923 K in rev-vdW-DF2, r²SCAN+rVV10, optB88-vdW and RPBE. The cycles already deposit from 848 K in r²SCAN+rVV10 (solid SiC), and only the favouring of that solid keeps this from counting. How much of it would form wasn't calculated. Any metal from the precursor by itself grows at this compound face's rates, though it would soon cover the face, so such growth may be false. The precursor's carbon has no sink in the model's main runs, so any that stays shuts the face, and limits the growth by assumption. A lack of deposition by the precursor alone, or a window's upper end, is therefore no sign that it's stable. In the other limit, if its carbon can also become graphite with no barrier, which may be too easy, the precursor alone first goes on depositing at 625 °C in rev-vdW-DF2. Only bare C atoms and chains become graphite, so any other fragments can jam the face, and delay that by over 100 K. Near or below the simulated amounts of Ni*, DFT's layers rebuild the face or react, so their saturation is unsure, and a real face may go on reacting."}, {"member": "Si2H6", "note": "None up to 923 K in RPBE. With shared crowding, none. At 275 °C rev-vdW-DF2 favours solid SiC after NiCp2, by 0.45 eV an atom. The model keeps such atoms on top, for another dose to remove, so a real film may be less pure, or that solid. Any metal from the precursor by itself grows at this compound face's rates, though it would soon cover the face, so such growth may be false. The precursor's carbon has no sink in the model's main runs, so any that stays shuts the face, and limits the growth by assumption. A lack of deposition by the precursor alone, or a window's upper end, is therefore no sign that it's stable. In the other limit, if its carbon can also become graphite with no barrier, which may be too easy, the precursor alone first goes on depositing at 625 °C in rev-vdW-DF2. Only bare C atoms and chains become graphite, so any other fragments can jam the face, and delay that by over 100 K. ", "rev-vdW-DF2": 423.0, "r²SCAN+rVV10": 473.0, "optB88-vdW": 448.0}, {"member": "Si3H8", "note": "None up to 923 K in RPBE. With shared crowding, 448 K. Any metal from the precursor by itself grows at this compound face's rates, though it would soon cover the face, so such growth may be false. The precursor's carbon has no sink in the model's main runs, so any that stays shuts the face, and limits the growth by assumption. A lack of deposition by the precursor alone, or a window's upper end, is therefore no sign that it's stable. In the other limit, if its carbon can also become graphite with no barrier, which may be too easy, the precursor alone first goes on depositing at 625 °C in rev-vdW-DF2. Only bare C atoms and chains become graphite, so any other fragments can jam the face, and delay that by over 100 K. In rev-vdW-DF2 at 125 °C a dose converts or removes nearly all of the main solid in the one layer within reach, so with a deeper reach it might go on.", "rev-vdW-DF2": 398.0, "r²SCAN+rVV10": 448.0, "optB88-vdW": 423.0}, {"member": "SiCl4 and then H2", "note": "None up to 923 K in rev-vdW-DF2, r²SCAN+rVV10, optB88-vdW and RPBE. Any metal from the precursor by itself grows at this compound face's rates, though it would soon cover the face, so such growth may be false. The precursor's carbon has no sink in the model's main runs, so any that stays shuts the face, and limits the growth by assumption. A lack of deposition by the precursor alone, or a window's upper end, is therefore no sign that it's stable. In the other limit, if its carbon can also become graphite with no barrier, which may be too easy, the precursor alone first goes on depositing at 625 °C in rev-vdW-DF2. Only bare C atoms and chains become graphite, so any other fragments can jam the face, and delay that by over 100 K. Near or below the simulated amounts of Ni*, DFT's layers rebuild the face or react, so their saturation is unsure, and a real face may go on reacting."}, {"member": "SiH2Cl2", "note": "None up to 923 K in r²SCAN+rVV10 and RPBE. The cycles already deposit from 698 K in rev-vdW-DF2 (solid SiC), 748 K in r²SCAN+rVV10 (solid C) and 698 K in optB88-vdW (solid SiC), and only the favouring of that solid keeps this from counting. How much of it would form wasn't calculated. Any metal from the precursor by itself grows at this compound face's rates, though it would soon cover the face, so such growth may be false. The precursor's carbon has no sink in the model's main runs, so any that stays shuts the face, and limits the growth by assumption. A lack of deposition by the precursor alone, or a window's upper end, is therefore no sign that it's stable. In the other limit, if its carbon can also become graphite with no barrier, which may be too easy, the precursor alone first goes on depositing at 625 °C in rev-vdW-DF2. Only bare C atoms and chains become graphite, so any other fragments can jam the face, and delay that by over 100 K. Near or below the simulated amounts of Cl*, DFT's layers rebuild the face or react, so their saturation is unsure, and a real face may go on reacting.", "rev-vdW-DF2": 923.0, "optB88-vdW": 923.0}, {"member": "SiH2I2", "note": "None up to 923 K in rev-vdW-DF2, r²SCAN+rVV10, optB88-vdW and RPBE. The cycles already deposit from 648 K in rev-vdW-DF2 (solid SiC), 723 K in r²SCAN+rVV10 (solid SiC) and 598 K in optB88-vdW (solid SiC), and only the favouring of that solid keeps this from counting. How much of it would form wasn't calculated. Any metal from the precursor by itself grows at this compound face's rates, though it would soon cover the face, so such growth may be false. The precursor's carbon has no sink in the model's main runs, so any that stays shuts the face, and limits the growth by assumption. A lack of deposition by the precursor alone, or a window's upper end, is therefore no sign that it's stable. In the other limit, if its carbon can also become graphite with no barrier, which may be too easy, the precursor alone first goes on depositing at 625 °C in rev-vdW-DF2. Only bare C atoms and chains become graphite, so any other fragments can jam the face, and delay that by over 100 K. "}, {"member": "SiH3CH3", "note": "None up to 923 K in r²SCAN+rVV10 and RPBE. With shared crowding, none. The cycles already deposit from 573 K in rev-vdW-DF2 (solid C), 598 K in r²SCAN+rVV10 (solid C) and 723 K in optB88-vdW (solid C), and only the favouring of that solid keeps this from counting. How much of it would form wasn't calculated. Any metal from the precursor by itself grows at this compound face's rates, though it would soon cover the face, so such growth may be false. The precursor's carbon has no sink in the model's main runs, so any that stays shuts the face, and limits the growth by assumption. A lack of deposition by the precursor alone, or a window's upper end, is therefore no sign that it's stable. In the other limit, if its carbon can also become graphite with no barrier, which may be too easy, the precursor alone first goes on depositing at 625 °C in rev-vdW-DF2. Only bare C atoms and chains become graphite, so any other fragments can jam the face, and delay that by over 100 K. In rev-vdW-DF2 at 400 °C a dose converts or removes nearly all of the main solid in the one layer within reach, so with a deeper reach it might go on. Near or below the simulated amounts of CH3*, DFT's layers rebuild the face or react, so their saturation is unsure, and a real face may go on reacting.", "rev-vdW-DF2": 923.0, "optB88-vdW": 923.0}, {"member": "SiH3Cl", "note": "None up to 923 K in RPBE. With shared crowding, 498 K. At 350 °C rev-vdW-DF2 favours solid SiC after NiCp2, by 0.54 eV an atom. The model keeps such atoms on top, for another dose to remove, so a real film may be less pure, or that solid. Any metal from the precursor by itself grows at this compound face's rates, though it would soon cover the face, so such growth may be false. The precursor's carbon has no sink in the model's main runs, so any that stays shuts the face, and limits the growth by assumption. A lack of deposition by the precursor alone, or a window's upper end, is therefore no sign that it's stable. In the other limit, if its carbon can also become graphite with no barrier, which may be too easy, the precursor alone first goes on depositing at 625 °C in rev-vdW-DF2. Only bare C atoms and chains become graphite, so any other fragments can jam the face, and delay that by over 100 K. Near or below the simulated amounts of Cl*, DFT's layers rebuild the face or react, so their saturation is unsure, and a real face may go on reacting.", "rev-vdW-DF2": 573.0, "r²SCAN+rVV10": 648.0, "optB88-vdW": 548.0}, {"member": "SiH3N(CH3)2", "note": "None up to 923 K in RPBE. With shared crowding, 398 K. Any metal from the precursor by itself grows at this compound face's rates, though it would soon cover the face, so such growth may be false. The precursor's carbon has no sink in the model's main runs, so any that stays shuts the face, and limits the growth by assumption. A lack of deposition by the precursor alone, or a window's upper end, is therefore no sign that it's stable. In the other limit, if its carbon can also become graphite with no barrier, which may be too easy, the precursor alone first goes on depositing at 625 °C in rev-vdW-DF2. Only bare C atoms and chains become graphite, so any other fragments can jam the face, and delay that by over 100 K. At 125 °C in rev-vdW-DF2; 100 to 125 °C in r²SCAN+rVV10 the cycles don't settle, but swing, and their mean is given. Such swings need the model's uniform layer, and may not be real. In rev-vdW-DF2 at 100 °C a dose converts or removes nearly all of the main solid in the one layer within reach, so with a deeper reach it might go on.", "rev-vdW-DF2": 348.0, "r²SCAN+rVV10": 398.0, "optB88-vdW": 423.0}, {"member": "SiH4", "note": "None up to 923 K in RPBE. With shared crowding, none. The cycles already deposit from 673 K in rev-vdW-DF2 (solid SiC) and 698 K in optB88-vdW (solid SiC), and only the favouring of that solid keeps this from counting. How much of it would form wasn't calculated. Any metal from the precursor by itself grows at this compound face's rates, though it would soon cover the face, so such growth may be false. The precursor's carbon has no sink in the model's main runs, so any that stays shuts the face, and limits the growth by assumption. A lack of deposition by the precursor alone, or a window's upper end, is therefore no sign that it's stable. In the other limit, if its carbon can also become graphite with no barrier, which may be too easy, the precursor alone first goes on depositing at 625 °C in rev-vdW-DF2. Only bare C atoms and chains become graphite, so any other fragments can jam the face, and delay that by over 100 K. In rev-vdW-DF2 at 400 °C a dose converts or removes nearly all of the main solid in the one layer within reach, so with a deeper reach it might go on.", "rev-vdW-DF2": 923.0, "r²SCAN+rVV10": 598.0, "optB88-vdW": 923.0}, {"member": "SiH4 and then H2", "note": "None up to 923 K in RPBE. With shared crowding, none. The cycles already deposit from 673 K in rev-vdW-DF2 (solid SiC) and 698 K in optB88-vdW (solid SiC), and only the favouring of that solid keeps this from counting. How much of it would form wasn't calculated. Any metal from the precursor by itself grows at this compound face's rates, though it would soon cover the face, so such growth may be false. The precursor's carbon has no sink in the model's main runs, so any that stays shuts the face, and limits the growth by assumption. A lack of deposition by the precursor alone, or a window's upper end, is therefore no sign that it's stable. In the other limit, if its carbon can also become graphite with no barrier, which may be too easy, the precursor alone first goes on depositing at 625 °C in rev-vdW-DF2. Only bare C atoms and chains become graphite, so any other fragments can jam the face, and delay that by over 100 K. In rev-vdW-DF2 at 400 °C a dose converts or removes nearly all of the main solid in the one layer within reach, so with a deeper reach it might go on.", "rev-vdW-DF2": 898.0, "r²SCAN+rVV10": 598.0, "optB88-vdW": 898.0}, {"member": "SiHCl3 and then H2", "note": "None up to 923 K in rev-vdW-DF2, r²SCAN+rVV10, optB88-vdW and RPBE. The cycles already deposit from 798 K in r²SCAN+rVV10 (solid SiC), and only the favouring of that solid keeps this from counting. How much of it would form wasn't calculated. Any metal from the precursor by itself grows at this compound face's rates, though it would soon cover the face, so such growth may be false. The precursor's carbon has no sink in the model's main runs, so any that stays shuts the face, and limits the growth by assumption. A lack of deposition by the precursor alone, or a window's upper end, is therefore no sign that it's stable. In the other limit, if its carbon can also become graphite with no barrier, which may be too easy, the precursor alone first goes on depositing at 625 °C in rev-vdW-DF2. Only bare C atoms and chains become graphite, so any other fragments can jam the face, and delay that by over 100 K. Near or below the simulated amounts of Cl*, DFT's layers rebuild the face or react, so their saturation is unsure, and a real face may go on reacting."}], "agreement": {"margin": 25.0, "all methods": {"on_each_member's_sign": {"agree": 8, "disagree": 0}, "on_each_pair's_order": {"agree": 17, "disagree": 2, "too_close_to_tell": 9}}, "optB88-vdW against rev-vdW-DF2": {"on_each_member's_sign": {"agree": 8, "disagree": 0}, "on_each_pair's_order": {"agree": 19, "disagree": 0, "too_close_to_tell": 9}, "mean_difference": 12.5, "mean_absolute_difference_as_percent_of_the_mean_size": 2.8, "mean_absolute_difference_in_changes_between_members_as_percent_of_their_mean_size": 10.6}, "r²SCAN+rVV10 against rev-vdW-DF2": {"on_each_member's_sign": {"agree": 6, "disagree": 0}, "on_each_pair's_order": {"agree": 11, "disagree": 2, "too_close_to_tell": 2}, "mean_difference": -66.7, "mean_absolute_difference_as_percent_of_the_mean_size": 23.9, "mean_absolute_difference_in_changes_between_members_as_percent_of_their_mean_size": 67.4}}}, {"quantity": "the width of the film's window of self-limited growth up to 400 °C, in K (25 for each temperature in it)", "methods_and_checks": ["Our own mean-field simulations of thermal ALD on one face of the film, every 25 °C from 50 to 650 °C, with rate constants from plane-wave DFT: rev-vdW-DF2's structures and vibrations, and each functional's single points. Doses are 10 Pa of the precursor for 2 s and 100 Pa of each co-reactant for 10 s. optB88-vdW is close kin to rev-vdW-DF2, and RPBE has no dispersion, which can give a molecule a false barrier to landing. The model has only the film's own surface and buries free carbon only where a quantity says so, so it can miss the decomposition that ends a real window. It assumes that by-products never return, so that an uphill cycle can run, that a dose of Si or B limits itself, and that just one layer of a compound film can react in a cycle, and mixes freely. It also assumes that H and a co-reactant's own species don't crowd the precursor's, though in DFT's layers they do. Many windows rest on that, so a note gives rev-vdW-DF2's value with shared crowding where it differs. Each cycle has its own list of steps, whose choice can change a carbon-bearing precursor's growth hundreds of times, and decide whether there is any. A full layer can jam, since a step's products need their whole size in it, which can give a false lack of growth. Growth can be very sensitive to those sizes: making one residue 7% smaller cut one cycle's a hundredfold, and giving fragments that differ only in H their own sizes, in place of one, moved some onsets by over 200 K, in several functionals alike. Growth counts as the film's where it's near its composition, the precursor doesn't go on depositing with its residues, and no one foreign solid stays favoured, with over one atom a nm² of its foreign elements on the face, through all the doses (in unlimited growth, the precursor's) of the last cycle, or of most of the last ones where they swing. One usually is after some dose, so a real film may be impure. Growth doesn't count as self-limited where a longer dose of the precursor, or of a co-reactant with Al or Zn, was found to raise the deposit steeply, to several layers. All four functionals put every checked deposition from a halide, a carbonyl or RuO4 too far uphill, by about half of its enthalpy's mean size, so a lack of growth, or etching, may be false even where they agree. This model missed our pass mark against published processes (70% of each outcome right, and temperatures within 50 K, better than guessing their median and 75% in order). So did an earlier version, whose cases guided its changes. It ran at its own doses, on flat faces, and is fitted to no case, but wasn't built blind to any. Growth counted, self-limited or not, at any temperature that the paper tried, unless one foreign solid stayed favoured. The figures are rev-vdW-DF2's. Its new cases are too few for a pass. Of 6 processes that grew the metal, it grew it in 3, but all of those are just old cases with one more dose. In 6 that grew an oxide or a nitride, it grew no metal, but nothing else either. For 7 precursors, its temperatures of decomposition were a mean 219 K from the published ones (42% of the absolute temperature; +162 K with its sign), or 120 K (23%; +40 K) if their carbon can become graphite, against 85 K for guessing their median. Many of the published ones are only upper bounds, and one is disputed. On the old cases, which are no test of the changes, it grew the metal in 19 of the 24 that did (RPBE in 4, and rev-vdW-DF2 in 2 if every adsorbate crowds every other), and wrongly in 3 of the 11 that didn't. It was off by 78 K (16%; +58 K) in 18 lowest reported temperatures of growth, against 47 K for guessing, and by 267 K (50%; +255 K) in 8 of decomposition, or 126 K (24%; +37 K) with graphite, against 86 K. Temperatures outside 50 to 650 °C count as those ends, and without graphite 9 of the 15 precursors didn't decompose below 650 °C. Most of the processes that grew the metal burn the ligands of Ru, Rh or Ir, and none confirms the model's growth from a chloride, or of a silicide or an aluminide. The model also missed our pass mark on published processes for Co, Cu, Ni, Pt, W and four nitrides, with no silicide or aluminide among them. They were listed beforehand, but the model was then changed after runs on closely related cycles, and a few weren't calculated. In rev-vdW-DF2 it grew the metal in 13 of 15 that did (7 if every adsorbate crowds every other, and 4 in RPBE), though two of those were only a Cu precursor's own decomposition. The count stayed at 13 until more of nitrogen's steps were added, which made it 14, but that came after these results had been seen, so the gain is no test. It grew the metal in just 2 of 12 more that had been set aside as poorer tests. It grew a conducting nitride in 2 of 10 that did, and only from 450 °C. Of 28 that gave an oxide, another nitride or nothing, it wrongly grew the conductor in 11 (4 with that crowding), and nothing in 14. With O₂ or O₃ as the only co-reactant, all 12 processes of Co, Cu, Ni and W really gave oxides, but it gave the metal in 7. It was off by a mean 122 K (23% of the absolute temperature; +89 K with its sign) in 11 lowest reported temperatures of growth, most of all on the nitrides, against 79 K for guessing their median. In 11 temperatures of decomposition, many only bounds and none on Cu or Ni, it was off by 264 K (51%; +264 K), or 135 K (26%; +84 K) with graphite, against 66 K. Those figures count as 650 °C the 2 that didn't grow below that, and the 7 that didn't decompose (1 with graphite)."], "members": [{"member": "Si2Cl6 and then H2", "note": "Any metal from the precursor by itself grows at this compound face's rates, though it would soon cover the face, so such growth may be false. The precursor's carbon has no sink in the model's main runs, so any that stays shuts the face, and limits the growth by assumption. A lack of deposition by the precursor alone, or a window's upper end, is therefore no sign that it's stable. In the other limit, if its carbon can also become graphite with no barrier, which may be too easy, the precursor alone first goes on depositing at 625 °C in rev-vdW-DF2. Only bare C atoms and chains become graphite, so any other fragments can jam the face, and delay that by over 100 K. Near or below the simulated amounts of Ni*, DFT's layers rebuild the face or react, so their saturation is unsure, and a real face may go on reacting.", "rev-vdW-DF2": 0.0, "r²SCAN+rVV10": 0.0, "optB88-vdW": 0.0, "RPBE": 0.0}, {"member": "Si2H6", "note": "With shared crowding, 0 K. At 275 °C rev-vdW-DF2 favours solid SiC after NiCp2, by 0.45 eV an atom. The model keeps such atoms on top, for another dose to remove, so a real film may be less pure, or that solid. Any metal from the precursor by itself grows at this compound face's rates, though it would soon cover the face, so such growth may be false. The precursor's carbon has no sink in the model's main runs, so any that stays shuts the face, and limits the growth by assumption. A lack of deposition by the precursor alone, or a window's upper end, is therefore no sign that it's stable. In the other limit, if its carbon can also become graphite with no barrier, which may be too easy, the precursor alone first goes on depositing at 625 °C in rev-vdW-DF2. Only bare C atoms and chains become graphite, so any other fragments can jam the face, and delay that by over 100 K. ", "rev-vdW-DF2": 250.0, "r²SCAN+rVV10": 225.0, "optB88-vdW": 175.0, "RPBE": 0.0}, {"member": "Si3H8", "note": "With shared crowding, 25 K. Any metal from the precursor by itself grows at this compound face's rates, though it would soon cover the face, so such growth may be false. The precursor's carbon has no sink in the model's main runs, so any that stays shuts the face, and limits the growth by assumption. A lack of deposition by the precursor alone, or a window's upper end, is therefore no sign that it's stable. In the other limit, if its carbon can also become graphite with no barrier, which may be too easy, the precursor alone first goes on depositing at 625 °C in rev-vdW-DF2. Only bare C atoms and chains become graphite, so any other fragments can jam the face, and delay that by over 100 K. In rev-vdW-DF2 at 125 °C a dose converts or removes nearly all of the main solid in the one layer within reach, so with a deeper reach it might go on.", "rev-vdW-DF2": 275.0, "r²SCAN+rVV10": 250.0, "optB88-vdW": 200.0, "RPBE": 0.0}, {"member": "SiCl4 and then H2", "note": "Any metal from the precursor by itself grows at this compound face's rates, though it would soon cover the face, so such growth may be false. The precursor's carbon has no sink in the model's main runs, so any that stays shuts the face, and limits the growth by assumption. A lack of deposition by the precursor alone, or a window's upper end, is therefore no sign that it's stable. In the other limit, if its carbon can also become graphite with no barrier, which may be too easy, the precursor alone first goes on depositing at 625 °C in rev-vdW-DF2. Only bare C atoms and chains become graphite, so any other fragments can jam the face, and delay that by over 100 K. Near or below the simulated amounts of Ni*, DFT's layers rebuild the face or react, so their saturation is unsure, and a real face may go on reacting.", "rev-vdW-DF2": 0.0, "r²SCAN+rVV10": 0.0, "optB88-vdW": 0.0, "RPBE": 0.0}, {"member": "SiH2Cl2", "note": "Any metal from the precursor by itself grows at this compound face's rates, though it would soon cover the face, so such growth may be false. The precursor's carbon has no sink in the model's main runs, so any that stays shuts the face, and limits the growth by assumption. A lack of deposition by the precursor alone, or a window's upper end, is therefore no sign that it's stable. In the other limit, if its carbon can also become graphite with no barrier, which may be too easy, the precursor alone first goes on depositing at 625 °C in rev-vdW-DF2. Only bare C atoms and chains become graphite, so any other fragments can jam the face, and delay that by over 100 K. Near or below the simulated amounts of Cl*, DFT's layers rebuild the face or react, so their saturation is unsure, and a real face may go on reacting.", "rev-vdW-DF2": 0.0, "r²SCAN+rVV10": 0.0, "optB88-vdW": 0.0, "RPBE": 0.0}, {"member": "SiH2I2", "note": "Any metal from the precursor by itself grows at this compound face's rates, though it would soon cover the face, so such growth may be false. The precursor's carbon has no sink in the model's main runs, so any that stays shuts the face, and limits the growth by assumption. A lack of deposition by the precursor alone, or a window's upper end, is therefore no sign that it's stable. In the other limit, if its carbon can also become graphite with no barrier, which may be too easy, the precursor alone first goes on depositing at 625 °C in rev-vdW-DF2. Only bare C atoms and chains become graphite, so any other fragments can jam the face, and delay that by over 100 K. ", "rev-vdW-DF2": 0.0, "r²SCAN+rVV10": 0.0, "optB88-vdW": 0.0, "RPBE": 0.0}, {"member": "SiH3CH3", "note": "Any metal from the precursor by itself grows at this compound face's rates, though it would soon cover the face, so such growth may be false. The precursor's carbon has no sink in the model's main runs, so any that stays shuts the face, and limits the growth by assumption. A lack of deposition by the precursor alone, or a window's upper end, is therefore no sign that it's stable. In the other limit, if its carbon can also become graphite with no barrier, which may be too easy, the precursor alone first goes on depositing at 625 °C in rev-vdW-DF2. Only bare C atoms and chains become graphite, so any other fragments can jam the face, and delay that by over 100 K. In rev-vdW-DF2 at 400 °C a dose converts or removes nearly all of the main solid in the one layer within reach, so with a deeper reach it might go on. Near or below the simulated amounts of CH3*, DFT's layers rebuild the face or react, so their saturation is unsure, and a real face may go on reacting.", "rev-vdW-DF2": 0.0, "r²SCAN+rVV10": 0.0, "optB88-vdW": 0.0, "RPBE": 0.0}, {"member": "SiH3Cl", "note": "With shared crowding, 75 K. At 350 °C rev-vdW-DF2 favours solid SiC after NiCp2, by 0.54 eV an atom. The model keeps such atoms on top, for another dose to remove, so a real film may be less pure, or that solid. Any metal from the precursor by itself grows at this compound face's rates, though it would soon cover the face, so such growth may be false. The precursor's carbon has no sink in the model's main runs, so any that stays shuts the face, and limits the growth by assumption. A lack of deposition by the precursor alone, or a window's upper end, is therefore no sign that it's stable. In the other limit, if its carbon can also become graphite with no barrier, which may be too easy, the precursor alone first goes on depositing at 625 °C in rev-vdW-DF2. Only bare C atoms and chains become graphite, so any other fragments can jam the face, and delay that by over 100 K. Near or below the simulated amounts of Cl*, DFT's layers rebuild the face or react, so their saturation is unsure, and a real face may go on reacting.", "rev-vdW-DF2": 125.0, "r²SCAN+rVV10": 50.0, "optB88-vdW": 150.0, "RPBE": 0.0}, {"member": "SiH3N(CH3)2", "note": "With shared crowding, 50 K. Any metal from the precursor by itself grows at this compound face's rates, though it would soon cover the face, so such growth may be false. The precursor's carbon has no sink in the model's main runs, so any that stays shuts the face, and limits the growth by assumption. A lack of deposition by the precursor alone, or a window's upper end, is therefore no sign that it's stable. In the other limit, if its carbon can also become graphite with no barrier, which may be too easy, the precursor alone first goes on depositing at 625 °C in rev-vdW-DF2. Only bare C atoms and chains become graphite, so any other fragments can jam the face, and delay that by over 100 K. At 125 °C in rev-vdW-DF2; 100 to 125 °C in r²SCAN+rVV10 the cycles don't settle, but swing, and their mean is given. Such swings need the model's uniform layer, and may not be real. In rev-vdW-DF2 at 100 °C a dose converts or removes nearly all of the main solid in the one layer within reach, so with a deeper reach it might go on.", "rev-vdW-DF2": 225.0, "optB88-vdW": 150.0, "RPBE": 0.0}, {"member": "SiH4", "note": "Any metal from the precursor by itself grows at this compound face's rates, though it would soon cover the face, so such growth may be false. The precursor's carbon has no sink in the model's main runs, so any that stays shuts the face, and limits the growth by assumption. A lack of deposition by the precursor alone, or a window's upper end, is therefore no sign that it's stable. In the other limit, if its carbon can also become graphite with no barrier, which may be too easy, the precursor alone first goes on depositing at 625 °C in rev-vdW-DF2. Only bare C atoms and chains become graphite, so any other fragments can jam the face, and delay that by over 100 K. In rev-vdW-DF2 at 400 °C a dose converts or removes nearly all of the main solid in the one layer within reach, so with a deeper reach it might go on.", "rev-vdW-DF2": 0.0, "r²SCAN+rVV10": 100.0, "optB88-vdW": 0.0, "RPBE": 0.0}, {"member": "SiH4 and then H2", "note": "Any metal from the precursor by itself grows at this compound face's rates, though it would soon cover the face, so such growth may be false. The precursor's carbon has no sink in the model's main runs, so any that stays shuts the face, and limits the growth by assumption. A lack of deposition by the precursor alone, or a window's upper end, is therefore no sign that it's stable. In the other limit, if its carbon can also become graphite with no barrier, which may be too easy, the precursor alone first goes on depositing at 625 °C in rev-vdW-DF2. Only bare C atoms and chains become graphite, so any other fragments can jam the face, and delay that by over 100 K. In rev-vdW-DF2 at 400 °C a dose converts or removes nearly all of the main solid in the one layer within reach, so with a deeper reach it might go on.", "rev-vdW-DF2": 0.0, "r²SCAN+rVV10": 100.0, "optB88-vdW": 0.0, "RPBE": 0.0}, {"member": "SiHCl3 and then H2", "note": "Any metal from the precursor by itself grows at this compound face's rates, though it would soon cover the face, so such growth may be false. The precursor's carbon has no sink in the model's main runs, so any that stays shuts the face, and limits the growth by assumption. A lack of deposition by the precursor alone, or a window's upper end, is therefore no sign that it's stable. In the other limit, if its carbon can also become graphite with no barrier, which may be too easy, the precursor alone first goes on depositing at 625 °C in rev-vdW-DF2. Only bare C atoms and chains become graphite, so any other fragments can jam the face, and delay that by over 100 K. Near or below the simulated amounts of Cl*, DFT's layers rebuild the face or react, so their saturation is unsure, and a real face may go on reacting.", "rev-vdW-DF2": 0.0, "r²SCAN+rVV10": 0.0, "optB88-vdW": 0.0, "RPBE": 0.0}]}]}